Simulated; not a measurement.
{"property": "energy of slip along a plane", "host": "RhAl", "host_structure": "B2", "slip": "slip by 1/2[1 1 -1] on (1 1 2)", "series": ["The slip by 1/2[1 1 -1] on (1 1 2) in B2 crystals", "Slip in B2 RhAl"], "definition": "It's the generalised stacking-fault energy: the excess over the perfect crystal, for each unit of area, as the crystal above a plane slips on that below. Its highest value is the unstable fault energy, and isn't a dislocation's Peierls barrier. On the straight path the atoms and the cell relax only along the normal. No atom relaxes along the vector, and the plane keeps its smallest cell, so a lower route may exist.", "method": "r²SCAN, with plane waves and PAW, in a leaning periodic cell of 36 atoms with no vacuum, and one slip plane in its 22 Å. The learned potential PET-MAD mapped 99 shifts, up to 0.9 Å to either side of the straight path. It found no route over 4% lower, and r²SCAN's top fell by under 2% when it was shaken and freed sideways. The plane waves faded out smoothly about a cutoff of 450 eV, with Gaussian smearing of 0.2 eV, and energies are taken to zero width. It was relaxed on 8×7×2 k-points, and its energy is on 13×11×2. The DFT code's search for lower electronic states ran on each final structure, on the coarser mesh, and included magnetic ones. PBEsol, RPBE and LDA repeated the highest points and the end as single points on r²SCAN's structures, at 360, 360 and 360 eV. The structures were scaled by 0.998 for PBEsol, 1.014 for RPBE and 0.990 for LDA, which brings the pure host to that functional's own volume. There is no spin–orbit coupling, and no vibration or temperature. Neighbours are listed out to 3.15 Å, or to 1.22 times the nearest one's distance if that is more.", "known_errors": "The energy of slip hasn't been checked against measurements. Cells half as long again moved six curves' tops by 0.3% on average. A search on a wider grid, with about four times the points, found no lower unbroken path for any of 20 curves drawn at random.", "geometry_r2SCAN": {"vector_in_the_printed_cells_ang": [0.0, -2.58, 0.0], "its_length_ang": 2.58, "gap_between_the_atomic_planes_ang": 1.216}, "straight_path": {"highest_energy_mJ_per_m2": {"r2SCAN": 1567, "PBEsol": 1514, "RPBE": 1356, "LDA": 1570}, "agreement": "The methods agree on the sign. They span 214, or 14% of their mean size.", "its_share_of_the_vector": 1.0, "remark": "The energy rises to the end, so no barrier holds the fault there.", "steepest_slope_r2SCAN_GPa": 15.34, "curve_r2SCAN": {"share_of_the_vector": [0.1, 0.2, 0.3, 0.4, 0.5, 0.6, 0.7, 0.8, 0.9, 1.0], "energy_mJ_per_m2": [182, 560, 883, 1080, 1179, 1223, 1260, 1328, 1447, 1567], "restoring_stress_GPa": [12.52, 14.63, 10.22, 5.54, 2.39, 1.26, 1.58, 3.91, 5.14, 4.01], "expansion_along_the_normal_ang": [0.02, 0.08, 0.15, 0.22, 0.27, 0.3, 0.32, 0.31, 0.29, 0.27], "shortest_distance_across_the_plane_ang": ["Al–Rh 2.53", "Rh–Al 2.53", "Rh–Al 2.55", "Al–Rh 2.59", "Al–Rh 2.63", "Rh–Al 2.68", "Al–Al 2.70", "Al–Al 2.72", "Al–Al 2.76", "Al–Al 2.75"]}, "at_the_highest_point_r2SCAN": {"on_the_coarser_mesh_mJ_per_m2": 1553, "nearest_inequivalent_atoms": [{"element": "Al", "height_ang": -3.19, "neighbours_ang": "1 Rh at 2.485, 2 Rh at 2.566, 2 Rh at 2.580, 2 Rh at 2.598, 1 Rh at 2.604, 1 Al at 2.939, 2 Al at 2.972, 1 Al at 2.989, 2 Al at 2.996", "bader_charge_e": 2.15}, {"element": "Al", "height_ang": 0.75, "neighbours_ang": "2 Rh at 2.570, 2 Rh at 2.580, 1 Rh at 2.585, 2 Al at 2.754, 1 Al at 2.813, 3 Al at 2.942", "bader_charge_e": 1.64}, {"element": "Rh", "height_ang": 0.8, "neighbours_ang": "1 Al at 2.485, 2 Al at 2.516, 2 Al at 2.580, 2 Rh at 2.813, 1 Rh at 2.929, 1 Rh at 2.942, 2 Rh at 2.950", "bader_charge_e": -1.91}, {"element": "Al", "height_ang": 1.88, "neighbours_ang": "2 Rh at 2.516, 2 Rh at 2.581, 2 Rh at 2.626, 1 Rh at 2.654, 1 Al at 2.813, 2 Al at 2.943, 3 Al at 2.997", "bader_charge_e": 2.01}, {"element": "Rh", "height_ang": 1.95, "neighbours_ang": "1 Al at 2.538, 4 Al at 2.568, 2 Al at 2.581, 1 Rh at 2.929, 2 Rh at 2.950, 3 Rh at 2.988", "bader_charge_e": -2.04}, {"element": "Al", "height_ang": 3.13, "neighbours_ang": "1 Rh at 2.485, 2 Rh at 2.566, 2 Rh at 2.580, 2 Rh at 2.598, 1 Rh at 2.604, 1 Al at 2.939, 2 Al at 2.972, 1 Al at 2.989, 2 Al at 2.996", "bader_charge_e": 2.15}], "cell_ang": [[4.213, 0.0, 0.0], [0.0, 5.159, 0.0], [0.0, -2.58, 22.155]], "atoms_ang": ["Rh 2.106 3.440 0.475", "Al 2.106 0.860 0.476", "Rh 0.000 1.720 1.686", "Al 0.000 4.299 1.693", "Rh 2.106 0.000 2.902", "Al 2.106 2.580 2.910", "Rh 0.000 3.440 4.112", "Al 0.000 0.860 4.128", "Rh 2.106 1.720 5.327", "Al 2.106 4.299 5.340", "Rh 0.000 0.000 6.531", "Al 0.000 2.580 6.584", "Rh 2.106 3.440 7.730", "Al 2.106 0.860 7.785", "Rh 0.000 1.720 8.972", "Al 0.000 -0.860 9.042", "Rh 2.106 0.000 10.117", "Al 2.106 2.580 10.169", "Rh 0.000 0.860 11.772", "Al 0.000 3.440 11.720", "Rh 2.106 -0.860 12.917", "Al 2.106 1.720 12.847", "Rh 0.000 2.580 14.158", "Al 0.000 0.000 14.104", "Rh 2.106 0.860 15.358", "Al 2.106 -1.720 15.305", "Rh 0.000 -0.860 16.562", "Al 0.000 1.720 16.548", "Rh 2.106 2.580 17.777", "Al 2.106 0.000 17.761", "Rh 0.000 0.860 18.987", "Al 0.000 -1.720 18.979", "Rh 2.106 -0.860 20.203", "Al 2.106 1.720 20.195", "Rh 0.000 2.580 21.414", "Al 0.000 0.000 21.413"]}}, "straight_path's_end": "It still bears a restoring stress of +4 GPa in r²SCAN, so it isn't at a minimum, and its energy would fall if it relaxed along the vector.", "energy_at_the_straight_path's_end_mJ_per_m2": {"r2SCAN": 1567, "PBEsol": 1514, "RPBE": 1356, "LDA": 1570}, "perfect_crystal_r2SCAN": {"space_group": "Pm-3m (221)", "unstrained_cell_to_which_the_indices_refer": {"a_ang": 2.979, "b_ang": 2.979, "c_ang": 2.979, "alpha": 90.0, "beta": 90.0, "gamma": 90.0}, "bulk_modulus_at_fixed_shape_and_sites_GPa": 213, "atoms": [{"element": "Rh", "neighbours_ang": "8 Al at 2.580, 6 Rh at 2.979", "bader_charge_e": -2.14}, {"element": "Al", "neighbours_ang": "8 Rh at 2.580, 6 Al at 2.979", "bader_charge_e": 2.14}]}, "run_times": ["r²SCAN relaxation of the perfect crystal, in the DFT code (2 atoms): 13 s on 8 vCPUs (AMD EPYC).", "a search of paths of slip on the learned potential PET-MAD (22 atoms): 38 s on 16 vCPUs (AMD EPYC).", "r²SCAN single points of the perfect crystal, in the DFT code (36 atoms): 143 s on 8 vCPUs (AMD EPYC).", "r²SCAN relaxations and single points along a slip, in the DFT code, 11 runs (36 atoms): 116 to 382 s each on 16 vCPUs (AMD EPYC).", "PBEsol search for the perfect crystal's volume, in the DFT code (2 atoms): 5 s on 8 vCPUs (AMD EPYC).", "PBEsol single points on r²SCAN's structures, in the DFT code (36 atoms): 212 s on 16 vCPUs (AMD EPYC).", "RPBE search for the perfect crystal's volume, in the DFT code (2 atoms): 7 s on 8 vCPUs (AMD EPYC).", "RPBE single points on r²SCAN's structures, in the DFT code (36 atoms): 248 s on 16 vCPUs (AMD EPYC).", "LDA search for the perfect crystal's volume, in the DFT code (2 atoms): 5 s on 8 vCPUs (AMD EPYC).", "LDA single points on r²SCAN's structures, in the DFT code (36 atoms): 207 s on 16 vCPUs (AMD EPYC)."]}